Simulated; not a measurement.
{"title": "Ordered monolayers of R–NH₂ (R = octyl) on bare Co(0001)", "method": "Plane-wave PAW DFT in VASP 6.6.1, at 0 K with no vibrations. rev-vdW-DF2 relaxed the structures, and r²SCAN+rVV10, optB88-vdW and BEEF-vdW are single points on those. The three vdW-DFs use VASP's recommended PAW datasets at 500 eV, and r²SCAN+rVV10 harder ones at 600 eV. The single points have real-space projectors, a dipole correction and on a metal a finer mesh of k-points than the relaxations. Smearing is Gaussian, of 0.15 eV on a metal and otherwise 0.03, and energies are extrapolated to none. At each density, rigid molecules with extended chains were packed from random starts, the learned potential PET-MAD-S with D3 relaxed and varied the best of those, and DFT relaxed the lowest few. The free molecule is the lowest of up to four conformers, with its chain extended. The face is a ferromagnet, with collinear spins.", "known_errors": "This kind of calculation missed our marks against measured monolayers, each of which was compared at its measured density, or else at the one with the lowest energy per molecule. For 33 layers the change of work function was off by 0.5 to 0.6 eV (69 to 87%, by the functional), mostly too negative, which is about as poor as guessing one value. Only 8 of those were measured from a clean face, and there rev-vdW-DF2 was off by 0.4 eV (56%). The tilts of 22 were off by 23° (109%), mostly too large. The thicknesses of 13 were off by 18%, and the densities of 18 by 19%, both mostly too small. The energies are unchecked. A second, harder search of 55 random layers found a packing over 0.1 eV lower for 3 of them, by up to 0.3 eV (16%). It moved their changes of work function, which depend strongly on the packing, by about 0.14 eV (12%) on average, and by up to 1.6 eV. Finer k-points moved 16 layers' energies by at most 0.02 eV (0.3% on average). The layer is a perfect crystal with at most three molecules in its cell, on a flat face. So small a cell can space the heads unevenly, which overstates a layer's crowding. A real layer has disordered chains, domains and pinholes, and may rebuild the face, as thiolates do on Cu, Ag and Au by binding adatoms. The search started from the stated form of the head, with acidic protons free to move, so another form may be lower. No barrier to forming the layer, or to its falling apart, was calculated. The energies leave out the entropy that a gas loses on binding, and any solvent, so they don't by themselves say which density forms. ", "face": {"name": "bare Co(0001)", "made": "The slab was cut from the bulk crystal, with 4 atomic layers. The lowest 2 are held at the bulk's places. It keeps the lattice constants of r²SCAN+rVV10, and was relaxed again in each layer's own cell."}, "molecule": {"formula": "C₈H₁₉N", "smiles": "NCCCCCCCC", "R": "octyl"}, "equation": "R–NH₂ → RNH₂*", "notation": "* marks what is on the face, and a negative energy is downhill from the clean face and the gas. A tilt is from the face's normal, and the thickness runs from the clean face's highest atom to each molecule's highest, both other than H, and is averaged over the cell's molecules. The change of work function is that of the vacuum level over the face, against that under the slab. The change of moment is the whole cell's spin less the clean slab's, and is uncertain by about 0.2 μB, a third of a thiolate's.", "layers": [{"molecules_per_nm²": 5.44, "area_per_molecule_Å²": 18.4, "molecules_in_the_cell": 2, "k_points": "5×10, and 4×7 in r²SCAN+rVV10", "energy_of_the_equation_per_molecule_eV": {"rev-vdW-DF2": -1.29, "r²SCAN+rVV10": -1.33, "optB88-vdW": -1.58, "BEEF-vdW": -0.77}, "energy_per_area_in_rev-vdW-DF2_eV_per_nm²": -7.0, "change_of_work_function_eV": {"rev-vdW-DF2": -3.2, "r²SCAN+rVV10": -3.29, "optB88-vdW": -3.18, "BEEF-vdW": -3.12}, "change_of_moment_per_molecule_μB": {"rev-vdW-DF2": -0.2, "r²SCAN+rVV10": -0.1, "optB88-vdW": -0.2, "BEEF-vdW": -0.2}, "work_function_of_the_clean_slab_eV": {"rev-vdW-DF2": 5.23, "r²SCAN+rVV10": 5.13, "optB88-vdW": 5.23, "BEEF-vdW": 5.14}, "tilt_of_each_tail_degrees": [15, 23], "thickness_Å": 11.8, "gauche_bonds_within_the_cell's_tails": 0, "each_molecule's_bonds_to_the_face_Å": ["N–Co 2.14", "N–Co 2.14"], "packings_relaxed_with_the_potential": 80, "DFT's_other_packings_above_it_eV_per_molecule": [0.01, 0.04]}, {"molecules_per_nm²": 4.76, "area_per_molecule_Å²": 21.0, "molecules_in_the_cell": 1, "k_points": "8×10, and 6×7 in r²SCAN+rVV10", "energy_of_the_equation_per_molecule_eV": {"rev-vdW-DF2": -1.37, "r²SCAN+rVV10": -1.39, "optB88-vdW": -1.64, "BEEF-vdW": -0.86}, "energy_per_area_in_rev-vdW-DF2_eV_per_nm²": -6.5, "change_of_work_function_eV": {"rev-vdW-DF2": -2.98, "r²SCAN+rVV10": -3.1, "optB88-vdW": -2.97, "BEEF-vdW": -2.9}, "change_of_moment_per_molecule_μB": {"rev-vdW-DF2": -0.4, "r²SCAN+rVV10": 0.0, "optB88-vdW": -0.4, "BEEF-vdW": -0.3}, "work_function_of_the_clean_slab_eV": {"rev-vdW-DF2": 5.23, "r²SCAN+rVV10": 5.11, "optB88-vdW": 5.23, "BEEF-vdW": 5.14}, "tilt_of_each_tail_degrees": [33], "thickness_Å": 10.7, "gauche_bonds_within_the_cell's_tails": 0, "each_molecule's_bonds_to_the_face_Å": ["N–Co 2.11"], "packings_relaxed_with_the_potential": 63, "DFT's_other_packings_above_it_eV_per_molecule": [0.01, 0.01]}, {"molecules_per_nm²": 3.81, "area_per_molecule_Å²": 26.3, "molecules_in_the_cell": 1, "k_points": "7×10, and 5×7 in r²SCAN+rVV10", "energy_of_the_equation_per_molecule_eV": {"rev-vdW-DF2": -1.41, "r²SCAN+rVV10": -1.51, "optB88-vdW": -1.69, "BEEF-vdW": -0.77}, "energy_per_area_in_rev-vdW-DF2_eV_per_nm²": -5.4, "change_of_work_function_eV": {"rev-vdW-DF2": -2.59, "r²SCAN+rVV10": -2.68, "optB88-vdW": -2.57, "BEEF-vdW": -2.52}, "change_of_moment_per_molecule_μB": {"rev-vdW-DF2": -0.2, "r²SCAN+rVV10": -0.1, "optB88-vdW": -0.3, "BEEF-vdW": -0.2}, "work_function_of_the_clean_slab_eV": {"rev-vdW-DF2": 5.22, "r²SCAN+rVV10": 5.11, "optB88-vdW": 5.23, "BEEF-vdW": 5.14}, "tilt_of_each_tail_degrees": [52], "thickness_Å": 8.4, "gauche_bonds_within_the_cell's_tails": 0, "each_molecule's_bonds_to_the_face_Å": ["N–Co 2.12"], "packings_relaxed_with_the_potential": 63, "DFT's_other_packings_above_it_eV_per_molecule": [0.05, 0.05]}], "between_the_densities": {"molecules_per_nm²_with_the_lowest_energy_per_molecule": {"rev-vdW-DF2": 3.81, "r²SCAN+rVV10": 3.81, "optB88-vdW": 3.81, "BEEF-vdW": 4.76}, "one_density_is_within_0.05_eV_of_the_lowest_in_every_method": false, "energy_of_each_added_molecule_eV": {"from 3.81 to 4.76 per nm²": {"rev-vdW-DF2": -1.2, "r²SCAN+rVV10": -0.9, "optB88-vdW": -1.5, "BEEF-vdW": -1.2}, "from 4.76 to 5.44 per nm²": {"rev-vdW-DF2": -0.7, "r²SCAN+rVV10": -0.9, "optB88-vdW": -1.1, "BEEF-vdW": -0.2}}, "note": "An added molecule's energy is a small difference between two layers, which magnifies their errors several times."}, "structure_of_one_layer": {"molecules_per_nm²": 4.76, "cell_Å": [[-4.927, 0.0, 0.0], [0.0, -4.267, 0.0], [0.0, 0.0, 36.0]], "atoms_Å": ["Co -3.69 -0.71 1.00 held", "Co -2.46 -1.42 3.00 held", "Co -3.69 -0.69 5.05", "Co -2.45 -1.42 6.95", "Co -1.23 -0.71 1.00 held", "Co 0.00 -1.42 3.00 held", "Co -1.23 -0.72 5.01", "Co -0.02 -1.42 6.94", "Co -2.46 -2.84 1.00 held", "Co -1.23 -3.56 3.00 held", "Co -2.48 -2.85 5.05", "Co -1.24 -3.56 6.94", "Co 0.00 -2.84 1.00 held", "Co -3.69 -3.56 3.00 held", "Co 0.02 -2.85 5.05", "Co -3.70 -3.56 7.10", "N -3.83 -3.46 9.21", "C -2.63 -3.09 9.99", "C -2.89 -2.71 11.44", "C -1.61 -2.26 12.14", "C -1.81 -1.76 13.56", "C -0.51 -1.32 14.23", "C -0.69 -0.80 15.65", "C 0.62 -0.37 16.31", "C 0.45 0.16 17.73", "H -4.22 -4.36 9.51", "H -4.57 -2.76 9.31", "H -2.15 -2.25 9.45", "H -1.92 -3.94 9.92", "H -3.63 -1.88 11.47", "H -3.35 -3.55 11.99", "H -1.13 -1.46 11.53", "H -0.89 -3.10 12.14", "H -2.53 -0.92 13.55", "H -2.29 -2.56 14.17", "H 0.20 -2.17 14.24", "H -0.04 -0.53 13.61", "H -1.18 -1.58 16.27", "H -1.40 0.06 15.65", "H 1.09 0.41 15.68", "H 1.32 -1.23 16.30", "H 0.04 -0.62 18.40", "H -0.25 1.01 17.75", "H 1.41 0.50 18.15"]}, "run_times": ["rev-vdW-DF2 relaxation of a molecule in VASP, with the learned potential PET-MAD-S choosing the steps, 2 runs (28 atoms): 209 to 240 s each on 32 vCPUs (AMD EPYC, Intel Xeon).", "single points of a molecule in VASP, in rev-vdW-DF2, optB88-vdW, BEEF-vdW (28 atoms): 288 s on 32 vCPUs (AMD EPYC).", "single points of a molecule in VASP, in r²SCAN+rVV10 (28 atoms): 267 s on 32 vCPUs (AMD EPYC).", "search over packings with the learned potential PET-MAD-S and D3 (84 atoms): 299 s on 32 vCPUs (AMD EPYC).", "rev-vdW-DF2 relaxation in VASP, with the learned potential PET-MAD-S choosing the steps, 3 runs (84 atoms): 4,433 to 8,999 s each on 32 vCPUs (AMD EPYC, Intel Xeon).", "rev-vdW-DF2 relaxation in VASP, with the learned potential PET-MAD-S choosing the steps, 13 runs (16 to 48 atoms): 1,477 to 6,906 s each on 16 vCPUs (AMD EPYC, Intel Xeon).", "single points in VASP, in rev-vdW-DF2, optB88-vdW, BEEF-vdW, with spin, 8 runs (16 to 84 atoms): 1,405 to 7,067 s each on 32 vCPUs (AMD EPYC, Intel Xeon).", "single points in VASP, in r²SCAN+rVV10, with spin, 6 runs (16 to 84 atoms): 3,676 to 9,008 s each on 32 vCPUs (AMD EPYC, Intel Xeon).", "search over packings with the learned potential PET-MAD-S and D3, 2 runs (44 to 48 atoms): 236 to 305 s each on 16 vCPUs (AMD EPYC)."]}